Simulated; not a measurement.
{"property": "segregation of a dopant, solute or vacancy to a planar fault", "host": "AlAs", "host_structure": "zinc-blende", "fault": "antiphase boundary on (1 1 0)", "guest": "interstitial H, at a charge of +1", "series": ["Interstitials at the antiphase boundary on (1 1 0) in zinc-blende AlAs"], "definition": "A segregation energy is that of the cell with the guest at a site, less that with it at the reference, 8.2 Å from the fault's middle. A negative one means that the fault binds the guest. The two elements change places across the boundary, so that as built like atoms bond, as many of each. As the clean fault relaxed, its two sides moved 0.4 Å sideways from the ideal structure's. The cell has a uniform background of opposite charge, and no free carriers. The record is for this charge alone, which needn't be the stable one.", "method": "r²SCAN, with plane waves and PAW, in a fixed periodic cell of 216 sites, in which the faults lie 18 Å apart and the guest 11.4 Å from its images. The learned potential PET-MAD, which knows no charge, relaxed 36 starts, in the empty spheres and bonds near the fault and far from it. r²SCAN relaxed every atom from 15 starts, among them the potential's lowest forms, shaken and without symmetry. The plane waves faded out smoothly about a cutoff of 510 eV, with Gaussian smearing of 0.01 eV, and energies are taken to zero width. The k-mesh was 2×2×1, shifted off Γ. The DFT code's search for lower electronic states ran on each final structure, and included magnetic ones. HSE06 and PBEsol repeated the main sites as single points on r²SCAN's structures, at 480 and 480 eV. The structures were scaled by 0.999 for PBEsol, which brings the pure host to that functional's own volume. There is no spin–orbit coupling, and no vibration or temperature. Neighbours are listed out to 3.00 Å, or to 1.22 times the nearest one's distance if that is more.", "known_errors": "No segregation energy has been checked against a measurement. Wider or longer cells moved ten guests' energies by 0.003 eV (3%) on average, and at most by 0.019. A search with about three times the starts, and harder shakes, changed one of 32 cases drawn at random by over 0.01 eV: an interstitial H, by 0.08. None of those guests had a lone pair.", "segregation_energy_on_the_lowest_site_found_in_the_fault's_own_layers_eV": {"r2SCAN": -1.566, "HSE06": -1.49, "PBEsol": -1.309}, "agreement": "The methods agree on the sign. They span 0.257, or 18% of their mean size.", "sites": [{"height_ang": 0.0, "segregation_energy_eV": {"r2SCAN": -1.566, "HSE06": -1.49, "PBEsol": -1.309}, "r2SCAN": {"neighbours_ang": "2 Al at 1.648", "gap_on_a_mesh_that_misses_the_band_edges_eV": 1.25}}, {"height_ang": 0.0, "segregation_energy_eV": {"r2SCAN": 0.369}, "r2SCAN": {"neighbours_ang": "2 As at 1.689", "moment_muB": 0.02, "gap_on_a_mesh_that_misses_the_band_edges_eV": 0.01}}, {"height_ang": -0.84, "segregation_energy_eV": {"r2SCAN": -0.089}, "r2SCAN": {"neighbours_ang": "1 As at 1.550, 1 Al at 1.836", "gap_on_a_mesh_that_misses_the_band_edges_eV": 0.97}}, {"height_ang": -1.76, "segregation_energy_eV": {"r2SCAN": -0.155}, "r2SCAN": {"neighbours_ang": "1 As at 1.581, 1 Al at 1.838, 1 As at 2.987", "gap_on_a_mesh_that_misses_the_band_edges_eV": 0.86}}, {"height_ang": -2.45, "segregation_energy_eV": {"r2SCAN": -0.039}, "r2SCAN": {"neighbours_ang": "1 As at 1.548, 1 Al at 1.844, 1 Al at 2.830, 1 As at 2.999", "gap_on_a_mesh_that_misses_the_band_edges_eV": 1.25}}, {"height_ang": -3.1, "segregation_energy_eV": {"r2SCAN": 0.016}, "r2SCAN": {"neighbours_ang": "1 As at 1.546, 1 Al at 1.821", "gap_on_a_mesh_that_misses_the_band_edges_eV": 1.05}}, {"height_ang": -4.06, "segregation_energy_eV": {"r2SCAN": -0.011}, "r2SCAN": {"neighbours_ang": "1 As at 1.544, 1 Al at 1.863", "gap_on_a_mesh_that_misses_the_band_edges_eV": 1.0}}, {"height_ang": -4.27, "segregation_energy_eV": {"r2SCAN": -0.037}, "r2SCAN": {"neighbours_ang": "1 As at 1.570, 1 Al at 1.797, 1 As at 2.903", "gap_on_a_mesh_that_misses_the_band_edges_eV": 1.13}}, {"height_ang": -5.06, "segregation_energy_eV": {"r2SCAN": 0.031}, "r2SCAN": {"neighbours_ang": "1 As at 1.539, 1 Al at 1.827", "gap_on_a_mesh_that_misses_the_band_edges_eV": 1.09}}, {"height_ang": -6.08, "segregation_energy_eV": {"r2SCAN": 0.013}, "r2SCAN": {"neighbours_ang": "1 As at 1.541, 1 Al at 1.833", "gap_on_a_mesh_that_misses_the_band_edges_eV": 1.22}}, {"height_ang": 6.88, "segregation_energy_eV": {"r2SCAN": 0.651}, "r2SCAN": {"neighbours_ang": "1 Al at 1.788, 1 Al at 1.878, 1 Al at 2.635, 1 Al at 2.679, 1 As at 2.784, 1 As at 2.886, 1 As at 2.898, 1 As at 2.931, 1 As at 2.939", "gap_on_a_mesh_that_misses_the_band_edges_eV": 0.01}}, {"height_ang": -7.06, "segregation_energy_eV": {"r2SCAN": 0.039}, "r2SCAN": {"neighbours_ang": "1 As at 1.541, 1 Al at 1.828", "gap_on_a_mesh_that_misses_the_band_edges_eV": 1.16}}, {"height_ang": 8.2, "role": "the reference", "stands_at_eV": 0.0, "r2SCAN": {"neighbours_ang": "1 As at 1.543, 1 Al at 1.846", "gap_on_a_mesh_that_misses_the_band_edges_eV": 1.14}}], "clean_fault_r2SCAN": {"energy_mJ_per_m2": 978, "expansion_along_the_normal_ang": 0.1, "volume_for_each_site_ang3": 23.02}, "perfect_crystal_r2SCAN": {"space_group": "F-43m (216)", "unstrained_cell_to_which_the_indices_refer": {"a_ang": 5.679, "b_ang": 5.679, "c_ang": 5.679, "alpha": 90.0, "beta": 90.0, "gamma": 90.0}, "bulk_modulus_at_fixed_shape_and_sites_GPa": 76, "unstrained_gap_eV": 1.81}, "structures_r2SCAN": {"about": "The atoms are those nearest the guest, in Å from it, with z along the fault's normal.", "cell_ang": [[0.0, 11.358, 0.0], [-12.047, 0.0, 0.0], [0.0, 0.0, 36.341]], "at_a_height_of_0.0_ang": ["H 0.000 0.000 0.000", "Al 0.001 -1.030 1.286", "Al 0.001 1.025 -1.291", "As 0.001 0.511 3.137", "As 0.000 -0.517 -3.140", "As 2.065 2.295 -1.085", "As -2.063 2.295 -1.085", "As -2.063 -2.301 1.080", "As 2.064 -2.300 1.080", "As 2.006 3.432 1.097", "As -2.005 3.433 1.097", "As 2.006 -3.438 -1.101", "As -2.005 -3.438 -1.101", "Al 2.035 1.894 3.059", "Al -2.034 1.894 3.059", "Al 2.035 -1.900 -3.063", "Al -2.034 -1.900 -3.063", "Al -4.038 -0.781 0.999", "Al -4.038 0.775 -1.003", "Al 4.040 0.775 -1.003", "Al 4.040 -0.781 0.999"], "at_the_reference": ["H 0.000 0.000 0.000", "As 0.000 0.936 1.227", "Al 0.000 -1.000 -1.552", "Al 0.000 -0.752 3.057", "Al -2.105 2.217 0.921", "Al 2.105 2.217 0.921", "As -2.058 -2.177 -1.129", "As 2.058 -2.177 -1.129", "As 0.000 0.733 -3.228", "As -2.015 -2.130 2.898", "As 2.015 -2.130 2.898", "As 4.021 0.699 0.892", "As -4.022 0.699 0.892", "Al 1.998 -3.565 0.909", "Al -1.999 -3.565 0.909", "As -2.008 3.549 -1.122", "As 2.008 3.549 -1.122", "Al 4.033 -0.692 -1.146", "Al -4.033 -0.692 -1.146", "Al -2.037 2.126 -3.126", "Al 2.037 2.126 -3.126"]}, "run_times": ["r²SCAN relaxation of the perfect crystal, in the DFT code (2 atoms): 7 s on 8 vCPUs (AMD EPYC).", "a search of a boundary's structures on the learned potential PET-MAD (36 atoms): 32 s on 16 vCPUs (AMD EPYC).", "r²SCAN relaxation of a fault, with single points of it and of the perfect crystal, in the DFT code (36 atoms): 266 s on 16 vCPUs (AMD EPYC).", "a search of a guest's sites and forms on the learned potential PET-MAD (216 atoms): 375 s on 16 vCPUs (AMD EPYC).", "r²SCAN runs of the wide cell without a guest, in the DFT code, 2 runs (216 atoms): 42 to 139 s each on 16 vCPUs (AMD EPYC, Intel Xeon).", "r²SCAN relaxation and single point of a guest at one site, in the DFT code, 15 runs (217 atoms): 541 to 4,361 s each on 16 vCPUs (AMD EPYC, Intel Xeon).", "HSE06 single points on r²SCAN's structures, in the DFT code (217 atoms): 2,296 s on 32 vCPUs (Intel Xeon).", "PBEsol search for the perfect crystal's volume, in the DFT code (2 atoms): 4 s on 8 vCPUs (AMD EPYC).", "PBEsol single points on r²SCAN's structures, in the DFT code, 2 runs (217 atoms): 437 to 830 s each on 16 vCPUs (Intel Xeon)."]}